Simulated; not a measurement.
{"title": "Ordered monolayers of R–SO₃H (R = phenyl) on bare α-Al₂O₃(0001)", "method": "Plane-wave PAW DFT in VASP 6.6.1, at 0 K with no vibrations. rev-vdW-DF2 relaxed the structures, and r²SCAN+rVV10, optB88-vdW and BEEF-vdW are single points on those. The three vdW-DFs use VASP's recommended PAW datasets at 500 eV, and r²SCAN+rVV10 harder ones at 600 eV. The single points have real-space projectors, a dipole correction and on a metal a finer mesh of k-points than the relaxations. Smearing is Gaussian, of 0.15 eV on a metal and otherwise 0.03, and energies are extrapolated to none. At each density, rigid molecules with extended chains were packed from random starts, the learned potential PET-MAD-S with D3 relaxed and varied the best of those, and DFT relaxed the lowest few. The free molecule is the lowest of up to four conformers, with its chain extended. A second search on the potential began from the lowest arrangements of the heads and their protons that it had found with ethyl tails.", "known_errors": "This kind of calculation missed our marks against measured monolayers, each of which was compared at its measured density, or else at the one with the lowest energy per molecule. For 33 layers the change of work function was off by 0.5 to 0.6 eV (69 to 87%, by the functional), mostly too negative, which is about as poor as guessing one value. Only 8 of those were measured from a clean face, and there rev-vdW-DF2 was off by 0.4 eV (56%). The tilts of 22 were off by 23° (109%), mostly too large. The thicknesses of 13 were off by 18%, and the densities of 18 by 19%, both mostly too small. The energies are unchecked. A second, harder search of 55 random layers found a packing over 0.1 eV lower for 3 of them, by up to 0.3 eV (16%). It moved their changes of work function, which depend strongly on the packing, by about 0.14 eV (12%) on average, and by up to 1.6 eV. Finer k-points moved 16 layers' energies by at most 0.02 eV (0.3% on average). The layer is a perfect crystal with at most three molecules in its cell, on a flat face. So small a cell can space the heads unevenly, which overstates a layer's crowding. A real layer has disordered chains, domains and pinholes, and may rebuild the face, as thiolates do on Cu, Ag and Au by binding adatoms. The search started from the stated form of the head, with acidic protons free to move, so another form may be lower. No barrier to forming the layer, or to its falling apart, was calculated. The energies leave out the entropy that a gas loses on binding, and any solvent, so they don't by themselves say which density forms. ", "face": {"name": "bare α-Al₂O₃(0001)", "made": "The slab was cut from the bulk crystal, with 4 Al–O₃–Al layers, of which the lowest is held. Its back is bare and relaxed. It keeps the lattice constants of r²SCAN+rVV10, and was relaxed again in each layer's own cell."}, "molecule": {"formula": "C₆H₆O₃S", "smiles": "OS(=O)(=O)c1ccccc1", "R": "phenyl"}, "equation": "R–SO₃H → RSO₃* + H*", "notation": "* marks what is on the face, and a negative energy is downhill from the clean face and the gas. The H* is on one of the face's anions. A tilt is from the face's normal, and the thickness runs from the clean face's highest atom to each molecule's highest, both other than H, and is averaged over the cell's molecules. The change of work function is that of the vacuum level over the face, against that under the slab. It leaves out band bending.", "layers": [{"molecules_per_nm²": 5.11, "area_per_molecule_Å²": 19.6, "molecules_in_the_cell": 2, "k_points": "2×4", "energy_of_the_equation_per_molecule_eV": {"rev-vdW-DF2": -2.69, "r²SCAN+rVV10": -2.94, "optB88-vdW": -3.01, "BEEF-vdW": -2.06}, "energy_per_area_in_rev-vdW-DF2_eV_per_nm²": -13.7, "change_of_work_function_eV": {"rev-vdW-DF2": -2.91, "r²SCAN+rVV10": -2.9, "optB88-vdW": -2.93, "BEEF-vdW": -2.84}, "tilt_of_each_tail_degrees": [3, 1], "thickness_Å": 7.1, "each_molecule's_bonds_to_the_face_Å": ["O–Al 2.01, O–Al 2.11", "O–Al 2.02, O–Al 2.04"], "packings_relaxed_with_the_potential": 446, "DFT's_other_packings_above_it_eV_per_molecule": [0.0, 0.01, 0.03, 0.03], "notes_on_the_results": {"doubts": ["One of the face's Al has moved by 0.8 Å under the layer, and the values include that change of the face."]}}, {"molecules_per_nm²": 3.41, "area_per_molecule_Å²": 29.3, "molecules_in_the_cell": 2, "k_points": "2×4", "energy_of_the_equation_per_molecule_eV": {"rev-vdW-DF2": -3.05, "r²SCAN+rVV10": -3.21, "optB88-vdW": -3.38, "BEEF-vdW": -2.85}, "energy_per_area_in_rev-vdW-DF2_eV_per_nm²": -10.4, "change_of_work_function_eV": {"rev-vdW-DF2": -0.59, "r²SCAN+rVV10": -0.53, "optB88-vdW": -0.59, "BEEF-vdW": -0.52}, "tilt_of_each_tail_degrees": [34, 60], "thickness_Å": 6.2, "each_molecule's_bonds_to_the_face_Å": ["O–Al 1.84, O–Al 1.86", "O–Al 1.81"], "packings_relaxed_with_the_potential": 480, "DFT's_other_packings_above_it_eV_per_molecule": [0.04, 0.05, 0.08]}, {"molecules_per_nm²": 2.56, "area_per_molecule_Å²": 39.1, "molecules_in_the_cell": 1, "k_points": "2×4", "energy_of_the_equation_per_molecule_eV": {"rev-vdW-DF2": -3.2, "r²SCAN+rVV10": -3.44, "optB88-vdW": -3.51, "BEEF-vdW": -2.73}, "energy_per_area_in_rev-vdW-DF2_eV_per_nm²": -8.2, "change_of_work_function_eV": {"rev-vdW-DF2": 0.23, "r²SCAN+rVV10": 0.29, "optB88-vdW": 0.24, "BEEF-vdW": 0.29}, "tilt_of_each_tail_degrees": [85], "thickness_Å": 4.5, "each_molecule's_bonds_to_the_face_Å": ["O–Al 1.81"], "packings_relaxed_with_the_potential": 223, "DFT's_other_packings_above_it_eV_per_molecule": [0.08, 0.18]}], "between_the_densities": {"molecules_per_nm²_with_the_lowest_energy_per_molecule": {"rev-vdW-DF2": 2.56, "r²SCAN+rVV10": 2.56, "optB88-vdW": 2.56, "BEEF-vdW": 3.41}, "one_density_is_within_0.05_eV_of_the_lowest_in_every_method": false, "energy_of_each_added_molecule_eV": {"from 2.56 to 3.41 per nm²": {"rev-vdW-DF2": -2.6, "r²SCAN+rVV10": -2.5, "optB88-vdW": -3.0, "BEEF-vdW": -3.2}, "from 3.41 to 5.11 per nm²": {"rev-vdW-DF2": -2.0, "r²SCAN+rVV10": -2.4, "optB88-vdW": -2.3, "BEEF-vdW": -0.5}}, "note": "An added molecule's energy is a small difference between two layers, which magnifies their errors several times."}, "structure_of_one_layer": {"molecules_per_nm²": 5.11, "cell_Å": [[2.695, 7.779, 0.0], [-4.491, 1.556, 0.0], [0.0, 0.0, 30.0]], "atoms_Å": ["Al -4.49 1.56 1.00 held", "O -1.57 0.59 1.14 held", "O -0.62 3.01 1.14 held", "O -3.19 2.62 1.14 held", "Al -3.59 4.15 2.00 held", "Al -1.79 2.07 2.31", "O 0.62 4.05 3.30", "O -0.21 1.62 3.29", "O -2.19 3.67 3.30", "Al 0.00 0.00 4.18", "Al 0.92 2.58 4.65", "O -0.62 3.22 5.47", "O -3.36 2.47 5.50", "O 1.31 8.26 5.48", "Al -1.74 2.08 6.43", "Al -0.03 -0.02 6.78", "O -2.11 3.53 7.65", "O -2.91 1.03 7.77", "O -0.37 1.53 7.63", "Al 0.84 2.58 8.36", "Al -0.90 4.67 1.00 held", "O -2.47 5.26 1.14 held", "O -1.52 7.68 1.14 held", "O 0.40 5.74 1.14 held", "Al 0.00 7.26 2.00 held", "Al -2.69 6.74 2.30", "O -0.29 8.71 3.29", "O -1.12 6.29 3.29", "O 1.40 6.77 3.30", "Al -0.89 4.67 4.18", "Al -0.01 7.26 4.64", "O -1.51 7.88 5.54", "O 0.18 5.63 5.51", "O -2.27 5.17 5.51", "Al 1.73 5.20 6.43", "Al -0.90 4.60 6.78", "O 1.53 6.64 7.64", "O 0.67 4.19 7.62", "O -1.23 6.22 7.79", "Al 0.19 7.14 8.65", "O -0.76 10.26 9.99", "S -1.69 9.21 10.41", "O -3.10 9.49 10.05", "O -1.25 7.85 10.02", "C -1.66 9.21 12.18", "C -2.78 8.78 12.89", "C -2.72 8.74 14.28", "C -1.56 9.13 14.95", "C -0.44 9.55 14.22", "C -0.49 9.59 12.83", "H -3.69 8.50 12.35", "H -3.60 8.42 14.85", "H -1.52 9.10 16.04", "H 0.47 9.85 14.73", "H 0.38 9.91 12.24", "O 0.21 5.65 10.01", "S -0.73 4.55 10.37", "O -2.12 4.88 10.03", "O -0.28 3.22 9.95", "C -0.69 4.50 12.15", "C -1.33 5.52 12.86", "C -1.31 5.49 14.25", "C -0.65 4.46 14.92", "C -0.01 3.45 14.20", "C -0.02 3.47 12.80", "H -1.85 6.31 12.31", "H -1.82 6.28 14.81", "H -0.64 4.44 16.02", "H 0.52 2.65 14.72", "H 0.49 2.70 12.22", "H -2.71 1.71 8.45", "H -1.92 6.09 8.49"]}, "run_times": ["rev-vdW-DF2 relaxation of a molecule in VASP, with the learned potential PET-MAD-S choosing the steps (16 atoms): 421 s on 32 vCPUs (Intel Xeon).", "single points of a molecule in VASP, in rev-vdW-DF2, optB88-vdW, BEEF-vdW (16 atoms): 269 s on 32 vCPUs (AMD EPYC).", "single points of a molecule in VASP, in r²SCAN+rVV10 (16 atoms): 225 s on 32 vCPUs (AMD EPYC).", "search over packings with the learned potential PET-MAD-S and D3, 13 runs (64 to 92 atoms): 330 to 1,046 s each on 32 vCPUs (AMD EPYC, Intel Xeon).", "rev-vdW-DF2 relaxation in VASP, with the learned potential PET-MAD-S choosing the steps, 15 runs (56 to 92 atoms): 450 to 1,400 s each on 32 vCPUs (AMD EPYC, Intel Xeon).", "rev-vdW-DF2 relaxation in VASP, with the learned potential PET-MAD-S choosing the steps, 3 runs (40 atoms): 460 to 575 s each on 16 vCPUs (AMD EPYC).", "single points in VASP, in rev-vdW-DF2, optB88-vdW, BEEF-vdW, 4 runs (56 to 92 atoms): 399 to 816 s each on 32 vCPUs (AMD EPYC, Intel Xeon).", "single points in VASP, in r²SCAN+rVV10, 5 runs (40 to 92 atoms): 389 to 1,103 s each on 32 vCPUs (AMD EPYC, Intel Xeon).", "single points in VASP, in rev-vdW-DF2, with spin, 3 runs (56 to 92 atoms): 380 to 749 s each on 32 vCPUs (AMD EPYC).", "single points in VASP, in rev-vdW-DF2, optB88-vdW, BEEF-vdW (40 atoms): 376 s on 16 vCPUs (Intel Xeon).", "search over packings with the learned potential PET-MAD-S and D3, 6 runs (52 to 56 atoms): 234 to 356 s each on 16 vCPUs (AMD EPYC, Intel Xeon)."]}